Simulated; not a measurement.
{"formula": "NaBa3US6", "space_group": "R-3c", "property": "effective masses", "method": {"name": "r²SCAN+rVV10 without spin–orbit coupling or phonons, as the bare bands' conductivity masses, averaged over each edge's carriers at 300 K", "program": "The DFT code and BoltzTraP2 26.3.1"}, "notes": ["A carrier's mass is the harmonic mean over directions.", "The distance to the next band is the least at one k-point, among the states within 0.1 eV of the edge.", "The moments are held in their order, which a real crystal may have lost at 300 K. Another order, even of nearly the same energy, can halve or double a heavy mass.", "Values are capped at 50 mₑ. A heavier mass is only rough, and the interpolation's noise can make it far too light.", "In reality an actinide's 5f bands are much changed by spin–orbit coupling and by correlation, which are left out, so the figures for any edge that is made of them are only a rough guide.", "Coordinates of k are in the reciprocal axes of the conventional cell.", "The remaining notes are on the crystal's structure and ground state.", "A partly filled 5f shell has several states in r²SCAN, and a calculation can end in one that is up to 0.1 eV per atom above the lowest, with another gap and another ranking of the magnetic orders.", "The ground state's moments on uranium are the spins alone, without the orbital moments that spin–orbit coupling brings. The real moments on uranium, and their order, may be quite different, or they may vanish.", "r²SCAN puts the filled 5f levels of uranium too high and the empty ones too low, so the real gap may be much wider than r²SCAN's.", "With spin–orbit coupling a gap in r²SCAN+rVV10 is usually too narrow, so it needn't be nearer the real one than the gap without.", "r²SCAN+rVV10 can choose the wrong magnetic order, or give one to a crystal that really has none."], "caution": "Some of these results are doubtful; see the notes after them.", "structure": {"cell": {"a": 12.177, "c": 14.316}, "sites": [["Na", "6a", 0, 0, 0.25], ["Ba", "18e", 0.371, 0, 0.25], ["U", "6b", 0, 0, 0], ["S", "36f", 0.026, 0.186, 0.3932]], "relaxed_in": "r²SCAN+rVV10", "starting_structure": "a guess, made by putting other elements into another crystal's structure, and relaxing or resizing it with learned potentials"}, "values": {"electron_mass_mₑ": 4.2, "electron_masses_by_direction_mₑ": {"in the ab plane": 4.3, "along c": 3.9}, "electron_density_of_states_mass_mₑ": 8.2, "effective_density_of_conduction_states_at_300_K_per_cm3": 5.8e+20, "conduction_bottom_at": "zone-boundary point k = (0.5, 0.5, 0)", "distance_to_the_next_conduction_band_of_its_spin_eV": 0.0, "hole_mass_mₑ": "over 50", "hole_masses_by_direction_mₑ": {"in the ab plane": "over 50", "along c": "over 50"}, "hole_density_of_states_mass_mₑ": 25, "effective_density_of_valence_states_at_300_K_per_cm3": 3.1e+21, "valence_top_at": "zone-boundary point k = (0.5, 0.5, 0)", "distance_to_the_next_valence_band_of_its_spin_eV": 0.47}, "ground_state": {"method": "r²SCAN+rVV10", "program": "dft", "energy_above_hull_meV_per_atom": 0, "magnetic_order": "antiferromagnetic"}, "notes_on_the_results": {"notes": ["Holes, whose edge lies at the zone-boundary point k = (0.5, 0.5, 0): 20000 mₑ in the ab plane and 17000 along c, with a harmonic mean of 19000. Their density-of-states mass, with all bands and valleys, is 24.7 mₑ. At the edge's own wavevector, the next band of its spin lies 0.47 eV lower. Among the states within 0.1 eV of the edge, that vertical distance is no smaller.", "The gap of these bands, 1.50 eV, is well under HSE06's, 2.72, so their edges may be other states than the real ones, or have other shapes.", "A check of the slopes at some points suggests that the interpolation makes the holes about 7% too light.", "The remaining notes are on the crystal's structure and ground state.", "The spins lie 7.2 Å or more apart and hardly couple, so they would be paramagnetic at all but the lowest temperatures."], "on_the_method": {"known_error": "We have no test on magnets or on bands as narrow as its electrons' and holes', whose masses depend strongly on the functional, and whose real carriers often hop as small polarons."}}, "run_times": {"this_property": ["r²SCAN+rVV10 single point with band energies, 6 runs (22 atoms, 80 k-points, spin-polarised): from 24 s (bands at 20 k-points) to 2.9 min (bands at 320 k-points) on 16 vCPUs, summing to 11 min.", "BoltzTraP2, band interpolation and Boltzmann transport (22 atoms, 22 bands, 419 irreducible k-points): 7 s on 4 vCPUs (AMD EPYC).", "Together these used 2.8 vCPU-hours."]}}